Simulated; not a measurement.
{"property": "segregation of a dopant, solute or vacancy to a planar fault", "host": "Au", "host_structure": "fcc", "fault": "top of the slip by 1/6[1 1 -2] on (1 1 1)", "guest": "Cd on a site of Au", "series": ["Guests on sites of Au at the top of the slip by 1/6[1 1 -2] on (1 1 1) in fcc Au"], "definition": "A segregation energy is that of the cell with the guest at a site, less that with it at the reference, 10.8 Å from the fault's middle. A negative one means that the fault binds the guest. The crystal has slipped by 0.55 of the vector, where its energy is highest, so a negative one lowers the barrier to slip.", "method": "r²SCAN, with plane waves and PAW, in a fixed periodic cell of 108 sites, in which the faults lie 22 Å apart and the guest 10.1 Å from its images. The learned potential PET-MAD, which knows no charge, relaxed 15 starts, with the guest or its neighbours pushed off each site. r²SCAN relaxed every atom, from each ideal site, keeping each start's symmetry, with each atomic plane's centre held sideways. The plane waves faded out smoothly about a cutoff of 420 eV, with Gaussian smearing of 0.2 eV, and energies are taken to zero width. It was relaxed on 4×4×1 k-points, and its energy is on 6×6×2. The DFT code's search for lower electronic states ran on each final structure, on the coarser mesh, and included magnetic ones. PBEsol and RPBE repeated the main sites as single points on r²SCAN's structures, at 330 and 330 eV. The structures were scaled by 0.990 for PBEsol and 1.018 for RPBE, which brings the pure host to that functional's own volume. There is no spin–orbit coupling, and no vibration or temperature. Neighbours are listed out to 3.56 Å, or to 1.22 times the nearest one's distance if that is more.", "known_errors": "These segregation energies haven't been checked against measurements. Wider or longer cells, or denser k-meshes, moved the energies of ten substitutional solutes in nonmagnetic elemental metals by 0.005 eV (5%) on average, and at most by 0.02. Larger cells weren't tried in compounds. A search with three times the starts and no symmetry changed one of 13 cases drawn at random, none of them an interstitial, by over 0.01 eV. That was Ni in TiN, by 0.06, which can leave its site in several directions. A metal's expansion is an estimate, corrected by the finer mesh's stress and a guessed stiffness, and can differ by 0.05 Å from its relaxed structure's.", "segregation_energy_on_the_site_nearest_the_fault's_middle_eV": {"r2SCAN": -0.022, "PBEsol": -0.032, "RPBE": -0.025}, "agreement": "The methods agree on the sign. They span 0.01, or 38% of their mean size.", "sites": [{"height_ang": -1.23, "segregation_energy_eV": {"r2SCAN": -0.022, "PBEsol": -0.032, "RPBE": -0.025}, "r2SCAN": {"without_the_guest": {"neighbours_ang": "2 Au at 2.857, 6 Au at 2.916, 3 Au at 2.924, 1 Au at 3.462", "bader_charge_e": 0.0}, "neighbours_ang": "2 Au at 2.863, 2 Au at 2.912, 2 Au at 2.921, 3 Au at 2.932, 2 Au at 2.944, 1 Au at 3.431", "move_off_the_site_ang": 0.02, "bader_charge_e": 0.71, "segregation_on_the_coarser_mesh_eV": -0.02}}, {"height_ang": -3.62, "segregation_energy_eV": {"r2SCAN": -0.018, "PBEsol": -0.024, "RPBE": -0.015}, "r2SCAN": {"without_the_guest": {"neighbours_ang": "9 Au at 2.916, 3 Au at 2.924", "bader_charge_e": 0.0}, "neighbours_ang": "4 Au at 2.917, 5 Au at 2.924, 3 Au at 2.931", "move_off_the_site_ang": 0.01, "bader_charge_e": 0.72, "segregation_on_the_coarser_mesh_eV": -0.023}}, {"height_ang": -6.0, "segregation_energy_eV": {"r2SCAN": -0.002}, "r2SCAN": {"without_the_guest": {"neighbours_ang": "12 Au at 2.916", "bader_charge_e": 0.0}, "neighbours_ang": "6 Au at 2.919, 6 Au at 2.925", "move_off_the_site_ang": 0.0, "bader_charge_e": 0.72, "segregation_on_the_coarser_mesh_eV": -0.005}}, {"height_ang": -8.38, "segregation_energy_eV": {"r2SCAN": 0.001}, "r2SCAN": {"without_the_guest": {"neighbours_ang": "12 Au at 2.916", "bader_charge_e": 0.0}, "neighbours_ang": "6 Au at 2.919, 6 Au at 2.924", "move_off_the_site_ang": 0.0, "bader_charge_e": 0.72, "segregation_on_the_coarser_mesh_eV": 0.001}}, {"height_ang": -10.76, "role": "the reference", "stands_at_eV": 0.0, "r2SCAN": {"without_the_guest": {"neighbours_ang": "12 Au at 2.917", "bader_charge_e": 0.0}, "neighbours_ang": "6 Au at 2.919, 6 Au at 2.924", "move_off_the_site_ang": 0.0, "bader_charge_e": 0.72}}], "change_in_the_fault's_energy_for_each_percent_of_those_sites_mJ_per_m2": {"about": "It's an estimate for dilute guests spread at random, with no segregation. One part sums the energies on the 6 atomic planes of Au nearest the fault, and is uncertain by about 0.7, from the reference alone. The other is from the fault's own stress, as each per cent changes the lattice by +0.034%, taken as alike along all axes.", "r2SCAN": -0.9, "its_parts": {"from_the_sites": -1.8, "from_the_lattice": 0.8}}, "relaxation_volume_at_the_reference_from_the_cell's_pressure_r2SCAN_ang3": 1.8, "clean_fault_r2SCAN": {"energy_mJ_per_m2": 76.1, "expansion_along_the_normal_ang": 0.09, "volume_for_each_site_ang3": 17.62}, "perfect_crystal_r2SCAN": {"space_group": "Fm-3m (225)", "unstrained_cell_to_which_the_indices_refer": {"a_ang": 4.124, "b_ang": 4.124, "c_ang": 4.124, "alpha": 90.0, "beta": 90.0, "gamma": 90.0}, "bulk_modulus_at_fixed_shape_and_sites_GPa": 154}, "structures_r2SCAN": {"about": "The atoms are those nearest the guest, in Å from it, with z along the fault's normal.", "cell_ang": [[8.749, -5.051, 0.0], [0.0, 10.103, 0.0], [0.802, 0.463, 21.524]], "at_a_height_of_-1.23_ang": ["Cd 0.000 0.000 0.000", "Au 0.819 -1.226 2.455", "Au -0.652 1.322 2.455", "Au 1.468 -2.515 -0.011", "Au -1.444 2.529 -0.011", "Au -1.458 -2.531 -0.023", "Au -2.921 0.003 -0.023", "Au -1.453 -0.839 -2.402", "Au 1.469 2.538 -0.022", "Au 2.932 0.004 -0.022", "Au 1.469 -0.837 -2.409", "Au 0.009 1.691 -2.409", "Au -2.097 -1.211 2.430", "Au 2.257 1.303 2.432", "Au 0.008 -3.357 -2.407", "Au -2.904 1.686 -2.407", "Au 2.920 1.686 -2.410", "Au -0.650 -3.742 2.440", "Au -3.566 1.308 2.440", "Au 3.730 -1.218 2.440", "Au 0.810 3.839 2.440", "Au -0.648 -0.374 4.834", "Au 2.269 -3.749 2.442", "Au -2.112 3.840 2.442", "Au 0.010 -5.044 -0.016", "Au -4.363 2.531 -0.016", "Au -4.369 -2.523 -0.020", "Au -4.375 -0.842 -2.414", "Au -2.917 -3.367 -2.414", "Au 2.929 -3.363 -2.409"], "at_the_reference": ["Cd 0.000 0.000 0.000", "Au 1.459 -2.527 0.000", "Au -1.459 2.527 0.000", "Au 1.459 2.528 0.000", "Au 2.919 0.000 0.000", "Au -1.459 -2.528 0.000", "Au -2.919 0.000 0.000", "Au 1.461 0.844 2.388", "Au -1.461 -0.844 -2.388", "Au 0.000 -1.687 2.389", "Au 1.461 -0.844 -2.389", "Au -1.461 0.844 2.389", "Au 0.000 1.687 -2.389", "Au 2.914 1.682 -2.385", "Au -2.914 -1.682 2.385", "Au 0.000 -3.365 -2.385", "Au 2.914 -1.682 2.385", "Au -2.914 1.682 -2.385", "Au 0.000 3.365 2.385", "Au -4.375 -2.526 0.000", "Au 0.000 -5.051 0.000", "Au -4.375 2.526 0.000", "Au 2.921 3.369 2.385", "Au -4.378 -0.845 -2.385", "Au 4.378 0.845 2.385", "Au -2.921 -3.369 -2.385", "Au 1.457 -4.214 2.386", "Au 2.921 -3.369 -2.386", "Au -2.921 3.369 2.386", "Au -1.457 4.214 -2.386"]}, "run_times": ["r²SCAN relaxation of the perfect crystal, in the DFT code (1 atoms): 12 s on 8 vCPUs (AMD EPYC).", "r²SCAN single points of the perfect crystal, in the DFT code (9 atoms): 137 s on 8 vCPUs (AMD EPYC).", "r²SCAN relaxations and single points along a slip, in the DFT code, 2 runs (9 atoms): 99 to 1,285 s each on 16 vCPUs (AMD EPYC).", "a search of a guest's sites and forms on the learned potential PET-MAD (108 atoms): 53 s on 16 vCPUs (Intel Xeon).", "r²SCAN runs of the wide cell without a guest, in the DFT code, 2 runs (108 atoms): 115 to 742 s each on 16 vCPUs (AMD EPYC, Intel Xeon 6975P-C).", "r²SCAN relaxation and single point of a guest at one site, in the DFT code, 5 runs (108 atoms): 1,442 to 2,470 s each on 16 vCPUs (AMD EPYC 9755, Intel Xeon, Intel Xeon 6975P-C).", "PBEsol search for the perfect crystal's volume, in the DFT code (1 atoms): 5 s on 8 vCPUs (AMD EPYC).", "PBEsol single points on r²SCAN's structures, in the DFT code, 3 runs (108 atoms): 546 to 655 s each on 16 vCPUs (AMD EPYC 9755, Intel Xeon 6975P-C).", "RPBE search for the perfect crystal's volume, in the DFT code (1 atoms): 5 s on 8 vCPUs (AMD EPYC).", "RPBE single points on r²SCAN's structures, in the DFT code, 3 runs (108 atoms): 515 to 1,295 s each on 16 vCPUs (AMD EPYC 9755, Intel Xeon 6975P-C, Intel Xeon Platinum 8488C)."]}